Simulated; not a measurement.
{"formula": "La3Fe", "space_group": "Pnma", "property": "magnetic ordering temperature, exchange couplings and magnons", "method": {"name": "r²SCAN linear response, with a classical Monte Carlo", "program": "The DFT code and UppASD 6.0.2"}, "notes": ["The spins are turned slightly, with all the electrons free to relax, and the energy is mapped on E = −Σ J e·e over pairs of unit vectors, so a positive J favours parallel spins.", "The Curie–Weiss temperature is much rougher than an ordering temperature, and can have the wrong sign where couplings compete.", "A coupling's neighbours are the number of such pairs that an atom of its first site has, on average.", "An element's sites are numbered as they come in the structure.", "The remaining notes are on the crystal's structure and ground state.", "r²SCAN can give a metal moments that are too large, or that the real one lacks, and can choose the wrong order."], "caution": "Some of these results are doubtful; see the notes after them.", "values": {"neel_temperature_K": 253, "mean_field_temperature_K": 301, "curie_weiss_temperature_K": -218, "model_keeps_the_order": true, "magnon_bandwidth_meV": 130, "fastest_magnon_speed_km_per_s": 56, "mean_spins_by_hirshfeld_partitioning_μB": {"Fe": 1.75}, "chief_couplings": [{"pair": "Fe–Fe", "distance_Å": 4.79, "neighbours": 2, "spins": "opposed", "J_meV": -2.8}, {"pair": "Fe–Fe", "distance_Å": 5.21, "neighbours": 2, "spins": "parallel", "J_meV": -9.0}, {"pair": "Fe–Fe", "distance_Å": 5.3, "neighbours": 2, "spins": "opposed", "J_meV": -5.4}, {"pair": "Fe–Fe", "distance_Å": 6.24, "neighbours": 4, "spins": "opposed", "J_meV": -8.9}, {"pair": "Fe–Fe", "distance_Å": 6.95, "neighbours": 2, "spins": "parallel", "J_meV": 3.3}, {"pair": "Fe–Fe", "distance_Å": 8.11, "neighbours": 4, "spins": "opposed", "J_meV": -2.3}, {"pair": "Fe–Fe", "distance_Å": 9.83, "neighbours": 2, "spins": "parallel", "J_meV": 2.5}]}, "structure": {"cell": {"a": 7.296, "b": 9.726, "c": 6.945}, "sites": [["La", "4c", 0.0819, 0.25, 0.1191], ["La", "8d", 0.1603, 0.0633, 0.6642], ["Fe", "4c", 0.374, 0.25, 0.9736]], "relaxed_in": "r²SCAN", "starting_structure": "a guess, made by putting other elements into another crystal's structure, and relaxing or resizing it with learned potentials"}, "ground_state": {"method": "r²SCAN", "program": "dft", "energy_above_hull_meV_per_atom": null, "magnetic_order": "antiferromagnetic"}, "notes_on_the_results": {"notes": ["In this calculation it is a metal. The moment on La2 (0.20 μB) counts as induced, and not as a spin. Induced moments are by Hirshfeld's partitioning. The spins of Fe are given the atoms' own moments, by Hirshfeld's partitioning, since the DFT code's figure for the moment that turns with each is much smaller, or of the other sign. The magnons depend on that choice, and are rough.", "All of one atom's couplings add up to: Fe +77.9 meV. In such a sum each counts as positive where it favours this order. The model fades them out between 12 and 24 Å, and each sum is of the faded ones, though the chief couplings are given whole. Couplings that aren't listed change these sums markedly. In the model, parallel spins lie 67 meV per spin above this order, with the structure held.", "In the model this order is stable against every small turn, so no spiral, canting or other order lies lower.", "The magnons are from linear spin-wave theory without anisotropy. The higher magnons would be broadened by the electrons' spin flips.", "The response is on a k-mesh of 245 points, with a smearing of 0.1 eV.", "A metal's distant couplings converge slowly. In our test on 142 metals of up to 16 atoms, by the force theorem, a k-mesh 1.5 times as fine, with the couplings faded out by 36 Å, changed the mean-field temperature by a median 1%. It changed those stiffnesses and magnon speeds that we would give as values by a median 3%, and one in ten by over 14%, and it reversed the order's stability against small turns in 9 of the metals.", "The remaining notes are on the crystal's structure and ground state.", "The energy above the hull isn't given, since it didn't pass our checks."]}, "run_times": {"this_property": ["r²SCAN single point (16 atoms, 36 k-points, spin-polarised, light settings): 29 s on 16 vCPUs (Intel Xeon).", "r²SCAN single point with exchange couplings (16 atoms, 245 k-points, spin-polarised): 28 min on 60 vCPUs (Intel Xeon).", "UppASD, classical Heisenberg Monte Carlo temperature scan with the model's ground state and spin waves (4 spins and 912 couplings per cell, supercells of some thousands of spins): 3.9 min on 2 vCPUs (AMD EPYC).", "Together these used 28 vCPU-hours."]}}